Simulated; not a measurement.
{"series": "Clusters of 6 atoms on bare GaN(10-10)", "what_changes": "the metal", "about": "These values are gathered from the members' own records, and the series may have further members that aren't given here. A pair of members is compared in the methods that have both. The methods disagree on it if two put it in opposite orders, each by more than any stated margin, and it's otherwise too close to tell if one is within that margin. Signs are counted likewise. A percentage is null where the mean size is within the margin. Agreement between methods doesn't show that they're right.", "quantities": [{"quantity": "heaped less flat, for the whole cluster (positive if flat is lower), in eV", "methods_and_checks": ["Slab DFT in our DFT code, on the lowest flat and heaped clusters that a search with learned potentials and DFT found. Each semilocal method relaxed those, and any hybrid's or VASP's values are single points. A positive binding is a gain. One that breaks or much stretches a bond of the slab counts as reacted, and is used only where no other was found, or where most clusters react. A cluster is heaped if an atom sits on top of others, or stands over 1.2 Å above one and clearly further from the slab, so an upright one counts. Any other is called flat, and can be tilted, puckered or even three-dimensional. Either may be a saddle. This method missed our own marks against measurements. In r²SCAN+rVV10, dimers' binding on metals had a median error of 47% (0.09 eV; always guessing the measured median gives 34%), too strong in 6 of 14, with the right sign in 10 of 11 changes over 0.1 eV. Lone atoms' binding, nearly all on metals, had a median error of 26% (0.53 eV; always guessing the measured median gives 15%), too strong in 21 of 26, with the right sign in 48 of 62 changes over 0.1 eV. Whether the flat cluster of six is the lower gave the observed wetting in 50 of 59 pairs, and wrongly said 'wets' in 9 and 'does not wet' in 0, while guessing that metals alone are wetted gets 50. No nitride, silica or passivated face was among these. The search can miss a form's lowest cluster, and the slab, its mesh or a sheet's cell can be too small. A search of twice the effort from another seed, on 25 random pairs whose surface mostly stays intact, ended over 0.1 eV lower for 8 of 129 structures and as much higher for 1 (by at most 1.2 eV, or 11% of that one's binding against free atoms). It found 6 forms that the first hadn't, and missed 3. With a denser mesh (and a metal one layer thicker) or a wider sheet, the binding per atom of 12 clusters of four against free atoms moved by at most 0.09 eV (2%). Heaped less flat moved by at most 0.11 eV (10% of its mean size), but for one case whose new search missed the lowest heap, by 2.0 eV."], "members": [{"member": "Ag", "note": "Its own record lists doubts.", "r²SCAN+rVV10": 0.04, "PBEsol": -0.16, "rev-vdW-DF2": -0.1, "HSE06+D3(BJ)": -0.11}, {"member": "Al", "note": "Its flat form's atoms differ in height by 0.9 Å, so that form isn't a level layer. Its own record lists doubts.", "r²SCAN+rVV10": 0.84, "PBEsol": 0.85, "rev-vdW-DF2": 0.94, "HSE06+D3(BJ)": 0.78}, {"member": "Au", "note": "Its own record lists doubts.", "r²SCAN+rVV10": -0.11, "PBEsol": -0.24, "rev-vdW-DF2": -0.2, "HSE06+D3(BJ)": -0.04}, {"member": "Co", "note": "Its flat form's atoms differ in height by 1.0 Å, so that form isn't a level layer. In PBEsol and rev-vdW-DF2 its lone adatom is another, from a wider search. Its own record lists doubts.", "r²SCAN+rVV10": 0.1, "PBEsol": 0.04, "rev-vdW-DF2": -0.1, "HSE06+D3(BJ)": -0.22}, {"member": "Cu", "r²SCAN+rVV10": 0.07, "PBEsol": 0.02, "rev-vdW-DF2": 0.01, "HSE06+D3(BJ)": -0.12}, {"member": "Fe", "note": "Its flat form's atoms differ in height by 1.0 Å, so that form isn't a level layer. Its own record lists doubts.", "r²SCAN+rVV10": 0.2, "PBEsol": 0.16, "rev-vdW-DF2": 0.1, "HSE06+D3(BJ)": 0.69}, {"member": "Ir", "note": "Its flat form's atoms differ in height by 1.0 Å, so that form isn't a level layer. A reacted structure lies 0.5 eV lower in r²SCAN+rVV10. Its own record lists doubts.", "r²SCAN+rVV10": 0.4, "rev-vdW-DF2": 0.25, "HSE06+D3(BJ)": 0.3}, {"member": "Mn", "note": "Its flat form's atoms differ in height by 1.0 Å, so that form isn't a level layer. Its own record lists doubts.", "r²SCAN+rVV10": 0.42, "PBEsol": 0.34, "rev-vdW-DF2": 0.38, "HSE06+D3(BJ)": 0.36}, {"member": "Mo", "note": "Its flat form's atoms differ in height by 0.9 Å, so that form isn't a level layer. Its own record lists doubts.", "r²SCAN+rVV10": 0.72, "PBEsol": 0.3, "rev-vdW-DF2": 0.39, "HSE06+D3(BJ)": 0.85}, {"member": "Nb", "note": "Its flat form's atoms differ in height by 1.2 Å, so that form isn't a level layer. A reacted structure lies 3.5 eV lower in r²SCAN+rVV10. Its own record lists doubts.", "r²SCAN+rVV10": 0.61, "PBEsol": 0.61, "rev-vdW-DF2": 0.61, "HSE06+D3(BJ)": 0.52}, {"member": "Ni", "note": "Its flat form's atoms differ in height by 0.9 Å, so that form isn't a level layer. Its own record lists doubts.", "r²SCAN+rVV10": 0.42, "PBEsol": 0.24, "rev-vdW-DF2": 0.17, "HSE06+D3(BJ)": 0.26}, {"member": "Pd", "note": "Its own record lists doubts.", "r²SCAN+rVV10": 0.12, "PBEsol": 0.07, "rev-vdW-DF2": 0.14, "HSE06+D3(BJ)": 0.13}, {"member": "Pt", "note": "Its own record lists doubts.", "r²SCAN+rVV10": -0.14, "PBEsol": -0.11, "rev-vdW-DF2": -0.08, "HSE06+D3(BJ)": -0.23}, {"member": "Re", "note": "Its flat form's atoms differ in height by 0.8 Å, so that form isn't a level layer. Its own record lists doubts.", "r²SCAN+rVV10": 0.78, "PBEsol": 0.38, "rev-vdW-DF2": 0.37, "HSE06+D3(BJ)": 0.93}, {"member": "Rh", "note": "Its flat form's atoms differ in height by 0.9 Å, so that form isn't a level layer. Its own record lists doubts.", "r²SCAN+rVV10": 0.3, "PBEsol": 0.26, "rev-vdW-DF2": 0.35, "HSE06+D3(BJ)": 0.24}, {"member": "Ru", "note": "Its flat form's atoms differ in height by 0.9 Å, so that form isn't a level layer. Its own record lists doubts.", "r²SCAN+rVV10": 0.36, "PBEsol": 0.26, "rev-vdW-DF2": 0.3, "HSE06+D3(BJ)": 0.54}, {"member": "Sb", "note": "Its flat form's atoms differ in height by 0.9 Å, so that form isn't a level layer. Its own record lists doubts.", "r²SCAN+rVV10": -0.56, "PBEsol": -0.58, "rev-vdW-DF2": -0.58, "HSE06+D3(BJ)": -0.53}, {"member": "Ta", "note": "Its flat form's atoms differ in height by 1.2 Å, so that form isn't a level layer. A reacted structure lies 1.4 eV lower in r²SCAN+rVV10. Its own record lists doubts.", "r²SCAN+rVV10": 0.7, "PBEsol": 0.54, "rev-vdW-DF2": 0.53, "HSE06+D3(BJ)": 0.8}, {"member": "Ti", "note": "A reacted structure lies 5.2 eV lower in r²SCAN+rVV10. Its own record lists doubts.", "r²SCAN+rVV10": -0.37, "PBEsol": -0.9, "rev-vdW-DF2": -0.36, "HSE06+D3(BJ)": -0.47}, {"member": "W", "note": "Its flat form's atoms differ in height by 1.0 Å, so that form isn't a level layer. Its own record lists doubts.", "r²SCAN+rVV10": 0.27, "PBEsol": -0.09, "rev-vdW-DF2": -0.02, "HSE06+D3(BJ)": 0.55}, {"member": "Zn", "note": "Its own record lists doubts.", "r²SCAN+rVV10": 0.48, "PBEsol": 0.35, "rev-vdW-DF2": 0.32, "HSE06+D3(BJ)": 0.47}], "agreement": {"margin": 0.05, "all methods": {"on_each_member's_sign": {"agree": 16, "disagree": 3, "too_close_to_tell": 2}, "on_each_pair's_order": {"agree": 146, "disagree": 34, "too_close_to_tell": 30}}, "rev-vdW-DF2 against r²SCAN+rVV10": {"on_each_member's_sign": {"agree": 17, "disagree": 1, "too_close_to_tell": 3}, "on_each_pair's_order": {"agree": 173, "disagree": 10, "too_close_to_tell": 27}, "mean_difference": -0.106, "mean_absolute_difference_as_percent_of_the_mean_size": 33.8, "mean_absolute_difference_in_changes_between_members_as_percent_of_their_mean_size": 36.5}, "HSE06+D3(BJ) against r²SCAN+rVV10": {"on_each_member's_sign": {"agree": 17, "disagree": 2, "too_close_to_tell": 2}, "on_each_pair's_order": {"agree": 171, "disagree": 21, "too_close_to_tell": 18}, "mean_difference": 0.00238, "mean_absolute_difference_as_percent_of_the_mean_size": 35.3, "mean_absolute_difference_in_changes_between_members_as_percent_of_their_mean_size": 46.0}, "PBEsol against r²SCAN+rVV10": {"on_each_member's_sign": {"agree": 16, "disagree": 1, "too_close_to_tell": 3}, "on_each_pair's_order": {"agree": 161, "disagree": 9, "too_close_to_tell": 20}, "mean_difference": -0.145, "mean_absolute_difference_as_percent_of_the_mean_size": 39.3, "mean_absolute_difference_in_changes_between_members_as_percent_of_their_mean_size": 39.1}}}, {"quantity": "binding per atom, against lone adatoms, in eV", "methods_and_checks": ["Slab DFT in our DFT code, on the lowest flat and heaped clusters that a search with learned potentials and DFT found. Each semilocal method relaxed those, and any hybrid's or VASP's values are single points. A positive binding is a gain. One that breaks or much stretches a bond of the slab counts as reacted, and is used only where no other was found, or where most clusters react. A cluster is heaped if an atom sits on top of others, or stands over 1.2 Å above one and clearly further from the slab, so an upright one counts. Any other is called flat, and can be tilted, puckered or even three-dimensional. Either may be a saddle. This method missed our own marks against measurements. In r²SCAN+rVV10, dimers' binding on metals had a median error of 47% (0.09 eV; always guessing the measured median gives 34%), too strong in 6 of 14, with the right sign in 10 of 11 changes over 0.1 eV. Lone atoms' binding, nearly all on metals, had a median error of 26% (0.53 eV; always guessing the measured median gives 15%), too strong in 21 of 26, with the right sign in 48 of 62 changes over 0.1 eV. Whether the flat cluster of six is the lower gave the observed wetting in 50 of 59 pairs, and wrongly said 'wets' in 9 and 'does not wet' in 0, while guessing that metals alone are wetted gets 50. No nitride, silica or passivated face was among these. The search can miss a form's lowest cluster, and the slab, its mesh or a sheet's cell can be too small. A search of twice the effort from another seed, on 25 random pairs whose surface mostly stays intact, ended over 0.1 eV lower for 8 of 129 structures and as much higher for 1 (by at most 1.2 eV, or 11% of that one's binding against free atoms). It found 6 forms that the first hadn't, and missed 3. With a denser mesh (and a metal one layer thicker) or a wider sheet, the binding per atom of 12 clusters of four against free atoms moved by at most 0.09 eV (2%). Heaped less flat moved by at most 0.11 eV (10% of its mean size), but for one case whose new search missed the lowest heap, by 2.0 eV."], "members": [{"member": "Ag", "note": "Its own record lists doubts.", "r²SCAN+rVV10": 0.71, "PBEsol": 0.79, "rev-vdW-DF2": 0.67, "HSE06+D3(BJ)": 0.71}, {"member": "Al", "note": "Its flat form's atoms differ in height by 0.9 Å, so that form isn't a level layer. Its own record lists doubts.", "r²SCAN+rVV10": 0.66, "PBEsol": 0.78, "rev-vdW-DF2": 0.62, "HSE06+D3(BJ)": 0.71}, {"member": "Au", "note": "Its own record lists doubts.", "r²SCAN+rVV10": 0.81, "PBEsol": 0.93, "rev-vdW-DF2": 0.8, "HSE06+D3(BJ)": 0.84}, {"member": "Co", "note": "Its flat form's atoms differ in height by 1.0 Å, so that form isn't a level layer. In PBEsol and rev-vdW-DF2 its lone adatom is another, from a wider search. Its own record lists doubts.", "r²SCAN+rVV10": 0.76, "PBEsol": 1.08, "rev-vdW-DF2": 1.03, "HSE06+D3(BJ)": 0.43}, {"member": "Cu", "r²SCAN+rVV10": 0.75, "PBEsol": 0.85, "rev-vdW-DF2": 0.7, "HSE06+D3(BJ)": 0.71}, {"member": "Fe", "note": "Its flat form's atoms differ in height by 1.0 Å, so that form isn't a level layer. Its own record lists doubts.", "r²SCAN+rVV10": 0.7, "PBEsol": 1.31, "rev-vdW-DF2": 1.06, "HSE06+D3(BJ)": 0.35}, {"member": "Ir", "note": "Its flat form's atoms differ in height by 1.0 Å, so that form isn't a level layer. A reacted structure lies 0.5 eV lower in r²SCAN+rVV10. Its own record lists doubts.", "r²SCAN+rVV10": 1.82, "PBEsol": 2.11, "rev-vdW-DF2": 1.9, "HSE06+D3(BJ)": 1.59}, {"member": "Mn", "note": "Its flat form's atoms differ in height by 1.0 Å, so that form isn't a level layer. Its own record lists doubts.", "r²SCAN+rVV10": 0.37, "PBEsol": 0.63, "rev-vdW-DF2": 0.46, "HSE06+D3(BJ)": 0.31}, {"member": "Mo", "note": "Its flat form's atoms differ in height by 0.9 Å, so that form isn't a level layer. Its own record lists doubts.", "r²SCAN+rVV10": 1.48, "PBEsol": 1.8, "rev-vdW-DF2": 1.61, "HSE06+D3(BJ)": 1.47}, {"member": "Nb", "note": "Its flat form's atoms differ in height by 1.2 Å, so that form isn't a level layer. A reacted structure lies 3.5 eV lower in r²SCAN+rVV10. Its own record lists doubts.", "r²SCAN+rVV10": 0.59, "PBEsol": 0.72, "rev-vdW-DF2": 0.49, "HSE06+D3(BJ)": 0.67}, {"member": "Ni", "note": "Its flat form's atoms differ in height by 0.9 Å, so that form isn't a level layer. Its own record lists doubts.", "r²SCAN+rVV10": 0.99, "PBEsol": 0.99, "rev-vdW-DF2": 0.79, "HSE06+D3(BJ)": 0.61}, {"member": "Pd", "note": "Its own record lists doubts.", "r²SCAN+rVV10": 0.59, "PBEsol": 0.66, "rev-vdW-DF2": 0.53, "HSE06+D3(BJ)": 0.4}, {"member": "Pt", "note": "Its own record lists doubts.", "r²SCAN+rVV10": 0.93, "PBEsol": 1.04, "rev-vdW-DF2": 0.86, "HSE06+D3(BJ)": 0.82}, {"member": "Re", "note": "Its flat form's atoms differ in height by 0.8 Å, so that form isn't a level layer. Its own record lists doubts.", "r²SCAN+rVV10": 2.28, "PBEsol": 2.25, "rev-vdW-DF2": 2.08, "HSE06+D3(BJ)": 2.3}, {"member": "Rh", "note": "Its flat form's atoms differ in height by 0.9 Å, so that form isn't a level layer. Its own record lists doubts.", "r²SCAN+rVV10": 1.14, "PBEsol": 1.27, "rev-vdW-DF2": 1.22, "HSE06+D3(BJ)": 0.87}, {"member": "Ru", "note": "Its flat form's atoms differ in height by 0.9 Å, so that form isn't a level layer. Its own record lists doubts.", "r²SCAN+rVV10": 1.73, "PBEsol": 1.99, "rev-vdW-DF2": 1.94, "HSE06+D3(BJ)": 1.42}, {"member": "Sb", "note": "Its flat form's atoms differ in height by 0.9 Å, so that form isn't a level layer. Its own record lists doubts.", "r²SCAN+rVV10": 0.92, "PBEsol": 1.06, "rev-vdW-DF2": 0.94, "HSE06+D3(BJ)": 1.01}, {"member": "Ta", "note": "Its flat form's atoms differ in height by 1.2 Å, so that form isn't a level layer. A reacted structure lies 1.4 eV lower in r²SCAN+rVV10. Its own record lists doubts.", "r²SCAN+rVV10": 0.41, "PBEsol": 0.56, "rev-vdW-DF2": 0.32, "HSE06+D3(BJ)": 0.51}, {"member": "Ti", "note": "A reacted structure lies 5.2 eV lower in r²SCAN+rVV10. Its own record lists doubts.", "r²SCAN+rVV10": -0.02, "PBEsol": 0.16, "rev-vdW-DF2": -0.05, "HSE06+D3(BJ)": 0.09}, {"member": "W", "note": "Its flat form's atoms differ in height by 1.0 Å, so that form isn't a level layer. Its own record lists doubts.", "r²SCAN+rVV10": 1.64, "PBEsol": 1.71, "rev-vdW-DF2": 1.46, "HSE06+D3(BJ)": 1.7}, {"member": "Zn", "note": "Its own record lists doubts.", "r²SCAN+rVV10": 0.22, "PBEsol": 0.24, "rev-vdW-DF2": 0.12, "HSE06+D3(BJ)": 0.2}], "agreement": {"margin": 0.04, "all methods": {"on_each_member's_sign": {"agree": 20, "disagree": 1}, "on_each_pair's_order": {"agree": 160, "disagree": 34, "too_close_to_tell": 16}}, "PBEsol against r²SCAN+rVV10": {"on_each_member's_sign": {"agree": 20, "disagree": 0, "too_close_to_tell": 1}, "on_each_pair's_order": {"agree": 187, "disagree": 11, "too_close_to_tell": 12}, "mean_difference": 0.164, "mean_absolute_difference_as_percent_of_the_mean_size": 18.0, "mean_absolute_difference_in_changes_between_members_as_percent_of_their_mean_size": 23.3}, "rev-vdW-DF2 against r²SCAN+rVV10": {"on_each_member's_sign": {"agree": 20, "disagree": 0, "too_close_to_tell": 1}, "on_each_pair's_order": {"agree": 187, "disagree": 12, "too_close_to_tell": 11}, "mean_difference": 0.00333, "mean_absolute_difference_as_percent_of_the_mean_size": 12.3, "mean_absolute_difference_in_changes_between_members_as_percent_of_their_mean_size": 25.9}, "HSE06+D3(BJ) against r²SCAN+rVV10": {"on_each_member's_sign": {"agree": 20, "disagree": 0, "too_close_to_tell": 1}, "on_each_pair's_order": {"agree": 175, "disagree": 19, "too_close_to_tell": 16}, "mean_difference": -0.0838, "mean_absolute_difference_as_percent_of_the_mean_size": 14.5, "mean_absolute_difference_in_changes_between_members_as_percent_of_their_mean_size": 29.4}}}, {"quantity": "energy per atom over the bulk metal, in eV", "methods_and_checks": ["Slab DFT in our DFT code, on the lowest flat and heaped clusters that a search with learned potentials and DFT found. Each semilocal method relaxed those, and any hybrid's or VASP's values are single points. A positive binding is a gain. One that breaks or much stretches a bond of the slab counts as reacted, and is used only where no other was found, or where most clusters react. A cluster is heaped if an atom sits on top of others, or stands over 1.2 Å above one and clearly further from the slab, so an upright one counts. Any other is called flat, and can be tilted, puckered or even three-dimensional. Either may be a saddle. This method missed our own marks against measurements. In r²SCAN+rVV10, dimers' binding on metals had a median error of 47% (0.09 eV; always guessing the measured median gives 34%), too strong in 6 of 14, with the right sign in 10 of 11 changes over 0.1 eV. Lone atoms' binding, nearly all on metals, had a median error of 26% (0.53 eV; always guessing the measured median gives 15%), too strong in 21 of 26, with the right sign in 48 of 62 changes over 0.1 eV. Whether the flat cluster of six is the lower gave the observed wetting in 50 of 59 pairs, and wrongly said 'wets' in 9 and 'does not wet' in 0, while guessing that metals alone are wetted gets 50. No nitride, silica or passivated face was among these. The search can miss a form's lowest cluster, and the slab, its mesh or a sheet's cell can be too small. A search of twice the effort from another seed, on 25 random pairs whose surface mostly stays intact, ended over 0.1 eV lower for 8 of 129 structures and as much higher for 1 (by at most 1.2 eV, or 11% of that one's binding against free atoms). It found 6 forms that the first hadn't, and missed 3. With a denser mesh (and a metal one layer thicker) or a wider sheet, the binding per atom of 12 clusters of four against free atoms moved by at most 0.09 eV (2%). Heaped less flat moved by at most 0.11 eV (10% of its mean size), but for one case whose new search missed the lowest heap, by 2.0 eV."], "members": [{"member": "Ag", "note": "Its own record lists doubts.", "r²SCAN+rVV10": 0.76, "PBEsol": 0.75, "rev-vdW-DF2": 0.64}, {"member": "Al", "note": "Its flat form's atoms differ in height by 0.9 Å, so that form isn't a level layer. Its own record lists doubts.", "r²SCAN+rVV10": -0.01, "PBEsol": 0.07, "rev-vdW-DF2": -0.17}, {"member": "Au", "note": "Its own record lists doubts.", "r²SCAN+rVV10": 0.72, "PBEsol": 0.69, "rev-vdW-DF2": 0.57}, {"member": "Co", "note": "Its flat form's atoms differ in height by 1.0 Å, so that form isn't a level layer. In PBEsol and rev-vdW-DF2 its lone adatom is another, from a wider search. Its own record lists doubts.", "r²SCAN+rVV10": 1.33, "PBEsol": 1.56, "rev-vdW-DF2": 1.38}, {"member": "Cu", "r²SCAN+rVV10": 0.85, "PBEsol": 0.84, "rev-vdW-DF2": 0.7}, {"member": "Fe", "note": "Its flat form's atoms differ in height by 1.0 Å, so that form isn't a level layer. Its own record lists doubts.", "r²SCAN+rVV10": 1.31, "PBEsol": 1.5, "rev-vdW-DF2": 1.33}, {"member": "Ir", "note": "Its flat form's atoms differ in height by 1.0 Å, so that form isn't a level layer. A reacted structure lies 0.5 eV lower in r²SCAN+rVV10. Its own record lists doubts.", "r²SCAN+rVV10": 1.98, "PBEsol": 2.06, "rev-vdW-DF2": 1.85}, {"member": "Mo", "note": "Its flat form's atoms differ in height by 0.9 Å, so that form isn't a level layer. Its own record lists doubts.", "r²SCAN+rVV10": 1.89, "PBEsol": 1.98, "rev-vdW-DF2": 1.81}, {"member": "Nb", "note": "Its flat form's atoms differ in height by 1.2 Å, so that form isn't a level layer. A reacted structure lies 3.5 eV lower in r²SCAN+rVV10. Its own record lists doubts.", "r²SCAN+rVV10": 1.41, "PBEsol": 1.54, "rev-vdW-DF2": 1.39}, {"member": "Ni", "note": "Its flat form's atoms differ in height by 0.9 Å, so that form isn't a level layer. Its own record lists doubts.", "r²SCAN+rVV10": 1.08, "PBEsol": 1.2, "rev-vdW-DF2": 1.06}, {"member": "Pd", "note": "Its own record lists doubts.", "r²SCAN+rVV10": 0.9, "PBEsol": 0.91, "rev-vdW-DF2": 0.79}, {"member": "Pt", "note": "Its own record lists doubts.", "r²SCAN+rVV10": 1.1, "PBEsol": 1.15, "rev-vdW-DF2": 1.01}, {"member": "Re", "note": "Its flat form's atoms differ in height by 0.8 Å, so that form isn't a level layer. Its own record lists doubts.", "r²SCAN+rVV10": 2.42, "PBEsol": 2.53, "rev-vdW-DF2": 2.32}, {"member": "Rh", "note": "Its flat form's atoms differ in height by 0.9 Å, so that form isn't a level layer. Its own record lists doubts.", "r²SCAN+rVV10": 1.5, "PBEsol": 1.65, "rev-vdW-DF2": 1.47}, {"member": "Ru", "note": "Its flat form's atoms differ in height by 0.9 Å, so that form isn't a level layer. Its own record lists doubts.", "r²SCAN+rVV10": 1.96, "PBEsol": 2.12, "rev-vdW-DF2": 1.91}, {"member": "Ta", "note": "Its flat form's atoms differ in height by 1.2 Å, so that form isn't a level layer. A reacted structure lies 1.4 eV lower in r²SCAN+rVV10. Its own record lists doubts.", "r²SCAN+rVV10": 1.78, "PBEsol": 1.84, "rev-vdW-DF2": 1.66}, {"member": "Ti", "note": "A reacted structure lies 5.2 eV lower in r²SCAN+rVV10. Its own record lists doubts.", "r²SCAN+rVV10": 0.5, "PBEsol": 0.7, "rev-vdW-DF2": 0.58}, {"member": "W", "note": "Its flat form's atoms differ in height by 1.0 Å, so that form isn't a level layer. Its own record lists doubts.", "r²SCAN+rVV10": 2.51, "PBEsol": 2.51, "rev-vdW-DF2": 2.31}, {"member": "Zn", "note": "Its own record lists doubts.", "r²SCAN+rVV10": 0.26, "PBEsol": 0.32, "rev-vdW-DF2": 0.14}], "agreement": {"margin": 0.04, "all methods": {"on_each_member's_sign": {"agree": 18, "disagree": 1}, "on_each_pair's_order": {"agree": 162, "disagree": 0, "too_close_to_tell": 9}}, "PBEsol against r²SCAN+rVV10": {"on_each_member's_sign": {"agree": 18, "disagree": 0, "too_close_to_tell": 1}, "on_each_pair's_order": {"agree": 163, "disagree": 0, "too_close_to_tell": 8}, "mean_difference": 0.0879, "mean_absolute_difference_as_percent_of_the_mean_size": 7.3, "mean_absolute_difference_in_changes_between_members_as_percent_of_their_mean_size": 11.0}, "rev-vdW-DF2 against r²SCAN+rVV10": {"on_each_member's_sign": {"agree": 18, "disagree": 0, "too_close_to_tell": 1}, "on_each_pair's_order": {"agree": 163, "disagree": 0, "too_close_to_tell": 8}, "mean_difference": -0.0789, "mean_absolute_difference_as_percent_of_the_mean_size": 7.4, "mean_absolute_difference_in_changes_between_members_as_percent_of_their_mean_size": 10.6}}}]}